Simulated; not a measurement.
{"formula": "CaSn2O5", "space_group": "P-1", "property": "pair of antisites", "of": {"defect": "Ca and Sn on each other's sites", "charge": 0}, "method": {"name": "r²SCAN supercell, relaxed in a fixed cell", "program": "dft", "known_error": "It wasn't checked against measurement; in our tests larger cells changed it by up to 0.52 eV, and may change it by more where the two atoms aren't neighbours or leave their sites."}, "notes": ["Two nearby atoms of unlike elements, from among Ca and Sn, were exchanged in a supercell of 80 atoms that repeats every 10.0 Å, and all atoms were relaxed in the fixed cell.", "Only the neutral defect was calculated, though in a crystal with a gap a charged one may cost less.", "An element's sites are numbered in the order in which the structure lists them.", "The values leave out spin–orbit coupling.", "The remaining notes are on the crystal's structure and ground state.", "The gap of an oxide of Zn, Cd, In or tetravalent Sn in r²SCAN is often half the real one."], "caution": "The crystal's structure or ground state is in some doubt; see the notes after the results.", "values": {"energy_to_exchange_two_nearby_atoms_eV": 1.04}, "structure": {"cell": {"a": 5.417, "b": 6.108, "c": 7.461, "alpha": 108.29, "beta": 92.13, "gamma": 114.24}, "sites": [["Ca", "2i", 0.3464, 0.7024, 0.2499], ["Sn", "1a", 0, 0, 0], ["Sn", "1b", 0, 0, 0.5], ["Sn", "2i", 0.3706, 0.7363, 0.7628], ["O", "2i", 0.0256, 0.669, 0.871], ["O", "2i", 0.2032, 0.0309, 0.2626], ["O", "2i", 0.263, 0.8581, 0.5656], ["O", "2i", 0.3036, 0.371, 0.6477], ["O", "2i", 0.407, 0.1786, 0.9767]], "relaxed_in": "r²SCAN", "starting_structure": "a guess, made by putting other elements into another crystal's structure, and relaxing or resizing it with learned potentials"}, "ground_state": {"method": "r²SCAN", "program": "dft", "energy_above_hull_meV_per_atom": 68, "magnetic_order": "none"}, "notes_on_the_results": {"notes": ["The cheapest pair is Ca–Sn3 (3.16 Å), whose exchange takes 1.04 eV.", "The mean distance to the atoms that were nearest to each site goes from 2.32 to 2.11 Å with Sn on Ca's site (5 O) and from 2.05 to 2.26 Å with Ca on Sn3's site (5 O, which end at 2.11 to 2.49 Å). The distances that shorten by 0.4 Å or more, to under 3.6 Å, are 2 O–Sn from 2.56 to 2.14 Å, 1 O–O from 3.51 to 3.06 Å, 2 O–O from 3.66 to 3.12 Å and 1 O–O from 3.78 to 3.32 Å.", "The crystal's gap in r²SCAN is 2.50 eV, and the swap leaves 2.0 electrons in it, about 0.3 eV above the valence band. Further filled levels lie up to about 0.2 eV above the valence band.", "A learned potential (PET-OMat) gave DFT its first guesses, and found no other low minimum by pushing the atoms around this pair, leaving aside any in which it goes back. Also relaxed: Ca–Sn2 (3.35 Å), 0.02 eV higher; Ca–Sn2 (3.38 Å), 0.06 eV higher; Ca–Sn3 (3.57 Å), 0.25 eV higher. Further pairs were relaxed only with that potential, which puts Ca–Sn1 (4.08 Å), Ca–Sn1 (3.68 Å) and Ca–Sn1 (3.87 Å) higher, though it can misrank them.", "The remaining notes are on the crystal's structure and ground state.", "Learned potentials relaxed some other structures of this formula and put them higher, and DFT didn't calculate them, so one may still be lower."]}, "run_times": {"this_property": ["The learned potential PET-OMat, relaxations of a supercell with an antisite pair (80 atoms, 7 defect positions): 87 s on 16 vCPUs (AMD EPYC).", "r²SCAN relaxation in a fixed cell, 5 runs (80 atoms, 8 k-points, 5 steps): 30 to 52 s each on 16 vCPUs (AMD EPYC), summing to 3.2 min.", "r²SCAN single point, 11 runs (80 atoms): from 34 s (8 k-points, spin-polarised) to 61 s (18 k-points) on 16 vCPUs (AMD EPYC), summing to 8.1 min.", "r²SCAN single point, 2 runs (16 atoms): 9 s (40 k-points) and 17 s (90 k-points) on 4 vCPUs (AMD EPYC).", "Together these used 3.4 vCPU-hours.", "Its runs, timed or not, include those on the perfect crystal."]}}